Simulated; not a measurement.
{"material": "Fm-3m NdSb(100) on R-3 MgPdF₆(21-3-2)", "family": "metals on semiconductors and insulators", "design": {"substrate": "MgPdF6", "film": "NdSb", "fit": 1}, "method": "Our DFT code. r²SCAN+rVV10 with PAW at 480 eV and a dipole correction, on two stoichiometric slabs that meet at one interface, in vacuum. A metal's slab is about 12 Å thick, and another's about 18 to 22 Å, or less in the densest crystals. The learned potential PET-MAD, with D3, thins the strained film, relaxes each slab's far face, and searches the placings of a few stored endings. It moves a magnetic metal, and some other magnets, only as a whole, and those thin as a usual metal does. For up to three pairs of endings, DFT then relaxes up to 6 Å on each side of the interface, with the rest of the film rigid, and the same atoms of each slab alone. The values are those of the pair with the highest work of separation less the cost of its two cuts, which is the potential's less what the bare slabs gain in DFT. Band edges are the unstrained bulk crystals' in HSE06, plus spin–orbit shifts from r²SCAN in VASP where an element is as heavy as Cu (in a magnet, only with Se, Br, Te or I). They are lined up by the atoms' potentials in each slab's middle, and followed to the interface along any field there. Where a metal's carriers enter r²SCAN's own bands, they are read just behind the relaxed atoms. The crystals were relaxed once beforehand in VASP's r²SCAN+rVV10, and PET-MAD ranked their faces.", "check_against_measurements": {"summary": "The barriers were compared with published measurements on 249 pairs, whatever face was measured and with a pair's two barriers related by its measured gap, and were 0.45 eV off for electrons and 0.53 for holes (root mean square), with the largest misses on wide gaps. Their differences between two substrates under one metal beat predicting none, though for electrons only narrowly without the gaps of over 5 eV, but those between two metals on one substrate didn't: they were 0.44 eV off against 0.38, though 70% of those measured at 0.2 eV or more had the right sign. The works were compared with those of 62 pairs, mostly from liquid drops on ceramics or glass and then raised by 28% (the median by which the solid metals' calculated surface energies exceed their liquids' measured surface tensions), and were 0.76 J/m² too high on average, most of all on nitrides, SiC and diamond, and their differences were worse than predicting none (1.04 against 0.54 J/m²). The dipole is unchecked. Where two metals' barriers were calculated to differ by 0.65 eV or more, the measured difference was typically a third of that, so a ranking of metals is the calculation's, and may not hold in real contacts. The 25 electron barriers that were calculated at 0.6 eV or less, with 1.5 eV or more for holes, were 0.5 eV too low on average. About a fifth of the library was added after this comparison: most of its magnets, ordered alloys and semimetals, every crystal of over 24 atoms, and those with Pr, Nd or a noble gas. Eleven electron barriers with those metals, seven of them Cr's, were then 0.77 eV off, or 0.43 without Cr on BN, which was 2.2 eV too low. Three more were stopped unfinished.", "properties": {"electron barrier": {"bar": "missed, with an error in a change of substrate of 0.63 eV, against a bar of 0.40 and 1.31 for predicting no change", "least_change_taken_as_resolved": "0.65 eV"}, "hole barrier": {"bar": "missed, with an error in a change of substrate of 0.80 eV, against a bar of 0.40 and 1.71 for predicting no change", "least_change_taken_as_resolved": "0.8 eV"}}, "failed": {"a barrier's change between two metals on one substrate": "an error of 0.44 eV, against a bar of 0.40 and 0.38 for predicting no change", "work of separation": "an error in a change of 1.04 J/m², against a bar of 0.45 and 0.54 for predicting no change"}}, "known_limit": "Against measurements of liquid metals on crystals with a gap, this method's works of separation did worse than predicting no change. They are those of ideal, clean faces, and can be many times the measured ones, above all on diamond, SiC and nitrides. Our DFT code often warns that a k-mesh, which is shifted off Γ, lacks the crystal's symmetry. For 107 bulk crystals with that warning, the HSE06 gaps were within 0.1 eV of VASP's. Its effect on the slabs is untested.", "no_result": "In the learned potential PET-MAD the two crystals' atoms mix at once, so the search found no abrupt interface.", "run_times": ["r²SCAN+rVV10 potentials and edges of a bulk crystal in our DFT code (8 atoms): 14 s on 16 vCPUs (Intel Xeon).", "HSE06 band edges of a bulk crystal in our DFT code (8 atoms): 21 s on 16 vCPUs (Intel Xeon)."]}